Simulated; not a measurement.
{"material": "Fm-3m Rh(111) on R3m MoS₂(0001)", "family": "metals on semiconductors and insulators", "design": {"substrate": "MoS2 R3m", "film": "Rh", "fit": 1}, "method": "One abrupt interface between two stoichiometric slabs in vacuum, at 0 K, with the film strained to the substrate. Indices are on the axes of each space group's standard setting. Each crystal was relaxed beforehand in r²SCAN+rVV10 in VASP. The learned potential PET-MAD ranked its faces and endings, and with D3 chose the arrangement, and but for magnetic metals and some other magnets set the film's thinning and inner displacements and each slab's far face, which DFT holds as they are. r²SCAN+rVV10 in our DFT code (PAW, 480 eV, dipole correction) relaxed up to 6 Å on each side of the interface, and the same atoms of each slab alone, for up to three pairs of endings. The values are those of the pair with the highest work of separation less the cost of its two cuts, which is the potential's less what the bare slabs gain in DFT. Band edges are those of the unstrained bulk crystals in HSE06, plus any spin–orbit shift from r²SCAN in VASP, lined up by the atoms' potentials in each slab's middle, and followed to the interface along any field there.", "check_against_measurements": {"summary": "The barriers were compared with published measurements on 249 pairs, whatever face was measured and with a pair's two barriers related by its measured gap, and were 0.45 eV off for electrons and 0.53 for holes (root mean square), with the largest misses on wide gaps. Their differences between two substrates under one metal beat predicting none, though for electrons only narrowly without the gaps of over 5 eV, but those between two metals on one substrate didn't: they were 0.44 eV off against 0.38, though 70% of those measured at 0.2 eV or more had the right sign. The works were compared with those of 62 pairs, mostly from liquid drops on ceramics or glass and then raised by 28% (the median by which the solid metals' calculated surface energies exceed their liquids' measured surface tensions), and were 0.76 J/m² too high on average, most of all on nitrides, SiC and diamond, and their differences were worse than predicting none (1.04 against 0.54 J/m²). The dipole is unchecked. Where two metals' barriers were calculated to differ by 0.65 eV or more, the measured difference was typically a third of that, so a ranking of metals is the calculation's, and may not hold in real contacts. The 25 electron barriers that were calculated at 0.6 eV or less, with 1.5 eV or more for holes, were 0.5 eV too low on average. About a fifth of the library was added after this comparison: most of its magnets, ordered alloys and semimetals, every crystal of over 24 atoms, and those with Pr, Nd or a noble gas. Eleven electron barriers with those metals, seven of them Cr's, were then 0.77 eV off, or 0.43 without Cr on BN, which was 2.2 eV too low. Three more were stopped unfinished.", "properties": {"electron barrier": {"bar": "missed, with an error in a change of substrate of 0.63 eV, against a bar of 0.40 and 1.31 for predicting no change", "least_change_taken_as_resolved": "0.65 eV"}, "hole barrier": {"bar": "missed, with an error in a change of substrate of 0.80 eV, against a bar of 0.40 and 1.71 for predicting no change", "least_change_taken_as_resolved": "0.8 eV"}}, "failed": {"a barrier's change between two metals on one substrate": "an error of 0.44 eV, against a bar of 0.40 and 0.38 for predicting no change", "work of separation": "an error in a change of 1.04 J/m², against a bar of 0.45 and 0.54 for predicting no change"}}, "known_limit": "Against measurements of liquid metals on crystals with a gap, this method's works of separation did worse than predicting no change. They are those of ideal, clean faces, and can be many times the measured ones, above all on diamond, SiC and nitrides. Our DFT code often warns that a k-mesh, which is shifted off Γ, lacks the crystal's symmetry. For 107 bulk crystals with that warning, the HSE06 gaps were within 0.1 eV of VASP's. Its effect on the slabs is untested.", "warnings": ["Nothing tests how far the two crystals would react in time, or whether this interface could be grown. Other faces, endings or oxygen contents can give very different values."], "substrate": {"formula": "MoS2", "space_group": "R3m", "lattice_lengths_A": [3.178, 3.178, 18.608], "face": "(0001)", "cells_in_the_ending": 1, "outer_planes_before_relaxing": "S, Mo at 1.6 Å", "on_the_relaxed_bare_face": "each element's outermost atom lies at a depth of 0.0 Å for S and 1.6 Å for Mo", "hse06_gap_eV": 1.41, "r2scan_rvv10_gap_without_spin_orbit_coupling_eV": 1.02, "spin_orbit_coupling_included": true, "bare_ionisation_energy_eV": 5.74, "bare_electron_affinity_eV": 4.32}, "film": {"formula": "Rh", "space_group": "Fm-3m", "lattice_lengths_A": [3.795, 3.795, 3.795], "face": "(111)", "cells_in_the_ending": 1, "outer_planes_before_relaxing": "Rh, Rh at 2.2 Å", "note": "The lattice lengths are the unstrained crystal's, and the bare levels the strained film's.", "bare_work_function_eV": 5.16}, "fit": "4 cells of Rh(111) on 3 of MoS₂(0001), with [1-10] along [10-10], in 26.2 Å² and 60 atoms; the film is strained by +2.6% and +2.6% in the plane and −1.2% along its normal", "values": {"electron_barrier_eV": 0.64, "hole_barrier_eV": 0.77, "work_of_separation_J_per_m2": 1.61, "shortest_distance_across_A": 2.31, "interface_dipole_eV": 0.19}, "standard_errors": {}, "definitions": {"electron_barrier_eV": "The substrate's conduction edge less the Fermi level.", "hole_barrier_eV": "The Fermi level less the substrate's valence edge.", "work_of_separation_J_per_m2": "The energy to part the interface into two relaxed slabs, with the film still strained.", "shortest_distance_across_A": "The shortest distance between an atom of the substrate and one of the film.", "interface_dipole_eV": "How far joining raises the film's levels against the substrate's, from where a common vacuum level puts them."}, "search": ["the learned potential PET-MAD, with D3's dispersion, relaxed 32 placings, and has a work of separation of 1.89 J/m² for this one", "MoS₂ ends, before relaxing and in one cell of its face, in S, Mo at 1.6 Å"], "other_endings": [], "bonding": "shortest distance across 2.31 Å (Rh–S, the film's atom first); contacts within 1.17 times their covalent radii and 0.7 Å of both atoms' shortest: Rh–S 11.4 per nm² at 2.31–2.32 Å", "structure": {"cell_A": [[0.0, 5.504, 0.0], [-4.766, -2.752, 0.0], [0.0, 0.0, 48.0]], "symbols": "S Mo S S Mo S S Mo S S Mo S S Mo S S Mo S S Mo S S Mo S S Mo S S Mo S S Mo S S Mo S Rh Rh Rh Rh Rh Rh Rh Rh Rh Rh Rh Rh Rh Rh Rh Rh Rh Rh Rh Rh Rh Rh Rh Rh", "substrate_atoms": 36, "positions_from_the_learned_potential_A": [[-1.59, 0.93, 6.78], [-1.59, 2.76, 8.34], [-1.59, 0.93, 9.89], [-3.18, 0.0, 12.93], [-3.18, 1.83, 14.48], [-3.18, 0.0, 16.04], [-3.18, 1.83, 19.13], [-1.59, 0.92, 20.68], [-3.18, 1.83, 22.24], [-1.6, 0.9, 25.23], [-1.58, 2.74, 26.76], [-1.52, 0.94, 28.35], [-3.18, -1.83, 6.78], [-3.18, 0.01, 8.34], [-3.18, -1.82, 9.89], [-0.0, 0.0, 12.93], [-0.0, 1.83, 14.48], [-4.77, -2.75, 16.04], [-4.77, -0.92, 19.13], [-3.18, -1.83, 20.68], [-4.77, -0.92, 22.24], [-3.17, -1.82, 25.23], [-3.17, -0.01, 26.82], [-3.17, 3.6, 28.35], [-0.0, 3.68, 6.78], [-0.0, 0.01, 8.34], [-0.0, 3.68, 9.89], [-1.59, 2.75, 12.93], [-1.59, 4.59, 14.48], [-1.59, 2.75, 16.04], [-1.59, 4.59, 19.13], [-0.0, 3.67, 20.68], [-1.59, 4.59, 22.24], [-4.74, 0.9, 25.23], [-4.76, 2.75, 26.76], [-0.05, 3.7, 28.34], [-1.55, -0.01, 41.22], [-2.34, 1.37, 39.12], [-3.14, -0.0, 36.98], [-1.55, -0.01, 34.81], [-2.38, 1.39, 32.66], [-3.13, -0.01, 30.56], [-1.55, 2.74, 41.22], [-2.34, 4.12, 39.12], [-3.14, 2.75, 36.98], [-1.55, 2.75, 34.8], [-2.31, 4.14, 32.66], [-3.13, 2.8, 30.53], [-3.93, -1.38, 41.22], [-4.73, -0.01, 39.12], [-0.75, 1.37, 36.98], [-3.93, -1.38, 34.81], [-4.72, -0.05, 32.66], [-0.8, 1.35, 30.53], [-3.93, 1.37, 41.22], [-4.73, 2.74, 39.12], [-0.75, 4.12, 36.98], [-3.93, 1.37, 34.81], [-4.73, 2.75, 32.68], [-0.71, 4.09, 30.53]], "relaxed_positions_A": [[-1.59, 0.93, 6.78], [-1.59, 2.76, 8.34], [-1.59, 0.93, 9.89], [-3.18, 0.0, 12.93], [-3.18, 1.83, 14.48], [-3.18, 0.0, 16.04], [-3.18, 1.83, 19.13], [-1.59, 0.92, 20.68], [-3.18, 1.83, 22.24], [-1.6, 0.89, 25.25], [-1.57, 2.74, 26.77], [-1.5, 0.94, 28.37], [-3.18, -1.83, 6.78], [-3.18, 0.01, 8.34], [-3.18, -1.82, 9.89], [0.0, 0.0, 12.93], [0.0, 1.83, 14.48], [-4.77, -2.75, 16.04], [-4.77, -0.92, 19.13], [-3.18, -1.83, 20.68], [-4.77, -0.92, 22.24], [-3.16, -1.82, 25.25], [-3.16, -0.01, 26.85], [-3.16, 3.58, 28.37], [-0.0, 3.68, 6.78], [-0.0, 0.01, 8.34], [-0.0, 3.68, 9.89], [-1.59, 2.75, 12.93], [-1.59, 4.59, 14.48], [-1.59, 2.75, 16.04], [-1.59, 4.59, 19.13], [0.0, 3.67, 20.68], [-1.59, 4.59, 22.24], [-4.73, 0.89, 25.25], [-4.75, 2.74, 26.77], [-0.05, 3.7, 28.37], [-1.55, 0.01, 41.25], [-2.35, 1.38, 39.15], [-3.14, 0.01, 37.01], [-1.56, 0.0, 34.85], [-2.38, 1.4, 32.69], [-3.16, -0.01, 30.59], [-1.55, 2.76, 41.25], [-2.35, 4.14, 39.15], [-3.14, 2.76, 37.01], [-1.55, 2.75, 34.82], [-2.32, 4.16, 32.69], [-3.14, 2.81, 30.55], [-3.93, -1.37, 41.25], [-4.73, 0.01, 39.15], [-0.75, 1.39, 37.01], [-3.94, -1.37, 34.85], [-4.72, -0.02, 32.7], [-0.83, 1.33, 30.55], [-3.93, 1.38, 41.25], [-4.73, 2.76, 39.15], [-0.75, 4.14, 37.01], [-3.94, 1.38, 34.85], [-4.73, 2.76, 32.72], [-0.72, 4.08, 30.55]], "largest_force_eV_per_A": 0.01}, "run_times": ["structure search with the learned potential PET-MAD and D3 (60 atoms): 90 s on 16 vCPUs (AMD EPYC).", "r²SCAN+rVV10 potentials and edges of a bulk crystal in our DFT code (3 atoms): 9 s on 16 vCPUs (AMD EPYC).", "HSE06 band edges of a bulk crystal in our DFT code (3 atoms): 17 s on 16 vCPUs (AMD EPYC).", "r²SCAN+rVV10 relaxation of a slab in our DFT code, 3 runs (24 to 60 atoms): 25 to 152 s each on 16 vCPUs (AMD EPYC).", "r²SCAN+rVV10 single point of a slab in our DFT code, 3 runs (24 to 60 atoms): 33 to 124 s each on 16 vCPUs (AMD EPYC)."]}